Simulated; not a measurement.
{"material": "P4₂/nmc ZrO₂(100) on F-43m ScAuSn(110)", "family": "junctions of semiconductors and insulators", "design": {"substrate": "ScAuSn", "film": "ZrO2 P4_2/nmc", "fit": 1}, "method": "One abrupt interface between two stoichiometric slabs in vacuum, at 0 K, with the film strained to the substrate. Indices are on the axes of each space group's standard setting. Each crystal was relaxed beforehand in r²SCAN+rVV10 in VASP. The learned potential PET-MAD ranked its faces and endings, and with D3 chose the arrangement, and but for magnetic metals and some other magnets set the film's thinning and inner displacements and each slab's far face, which DFT holds as they are. r²SCAN+rVV10 in our DFT code (PAW, 480 eV, dipole correction) relaxed up to 6 Å on each side of the interface, and the same atoms of each slab alone, for up to three pairs of endings. The values are those of the pair with the highest work of separation less the cost of its two cuts, which is the potential's less what the bare slabs gain in DFT. Band edges are those of the unstrained bulk crystals in HSE06, plus any spin–orbit shift from r²SCAN in VASP, lined up by the atoms' potentials in each slab's middle, and followed to the interface along any field there.", "check_against_measurements": {"summary": "The valence offsets were compared with published measurements on 103 pairs, whatever face was measured, and the conduction offsets on 40, many of them derived from measured gaps. They were 0.91 and 0.93 eV off (root mean square). Half of the valence offsets were within 0.38 eV, but 19 missed by over 1 eV, and the worst by 3.9 eV. Sorted afterwards, those with a face that is said to be made neutral by a partly filled plane, or with a warning of a field, did no better than predicting no change, and those with a gap of over 6 eV were about 1.2 eV off. The work and the dipole are unchecked. About a fifth of the library was added after this comparison: most of its magnets, ordered alloys and semimetals, every crystal of over 24 atoms, and those with Pr, Nd or a noble gas.", "properties": {"valence offset": {"bar": "missed, with a mean error in a change of 0.92 eV, against a bar of 0.35 and 1.76 for predicting no change", "least_change_taken_as_resolved": "0.95 eV"}, "conduction offset": {"bar": "missed, with a mean error in a change of 0.70 eV, against a bar of 0.35 and 1.42 for predicting no change", "least_change_taken_as_resolved": "0.95 eV"}}}, "known_limit": "Our DFT code often warns that a k-mesh, which is shifted off Γ, lacks the crystal's symmetry. For 107 bulk crystals with that warning, the HSE06 gaps were within 0.1 eV of VASP's. Its effect on the slabs is untested.", "warnings": ["Nothing tests how far the two crystals would react in time, or whether this interface could be grown. Other faces, endings or oxygen contents can give very different values."], "caution": "Some of these results are doubtful; see the notes after them.", "substrate": {"formula": "ScAuSn", "space_group": "F-43m", "lattice_lengths_A": [6.45, 6.45, 6.45], "face": "(110)", "cells_in_the_ending": 1, "outer_planes_before_relaxing": "ScAuSn, ScAuSn at 2.3 Å", "on_the_relaxed_bare_face": "each element's outermost atom lies at a depth of 0.0 Å for Sn, 0.3 Å for Sc and 0.3 Å for Au", "hse06_gap_eV": 0.16, "r2scan_rvv10_gap_without_spin_orbit_coupling_eV": 0.22, "spin_orbit_coupling_included": true, "bare_ionisation_energy_eV": 4.17, "bare_electron_affinity_eV": 4.01}, "film": {"formula": "ZrO2", "space_group": "P4_2/nmc", "lattice_lengths_A": [3.596, 3.596, 5.201], "face": "(100)", "cells_in_the_ending": 1, "outer_planes_before_relaxing": "ZrO₂, ZrO₂ at 1.8 Å", "on_the_relaxed_bare_face": "each element's outermost atom lies at a depth of 0.0 Å for O and 0.3 Å for Zr", "note": "The lattice lengths are the unstrained crystal's, and the bare levels the strained film's.", "hse06_gap_eV": 5.69, "r2scan_rvv10_gap_without_spin_orbit_coupling_eV": 4.58, "spin_orbit_coupling_included": true, "bare_ionisation_energy_eV": 6.98, "bare_electron_affinity_eV": 1.29}, "fit": "3 cells of ZrO₂(100) on 2 of ScAuSn(110), with [011] along [001], in 58.8 Å² and 159 atoms; the film is strained by +3.6% and +1.2% in the plane and −2.0% along its normal", "values": {"valence_offset_eV": -4.91, "conduction_offset_eV": 0.62, "work_of_separation_J_per_m2": 1.87, "shortest_distance_across_A": 2.09, "interface_dipole_eV": -2.11, "alignment": "straddling (type I), with the lower conduction edge in ScAuSn and the higher valence edge in ScAuSn"}, "standard_errors": {}, "definitions": {"valence_offset_eV": "The film's valence edge less the substrate's.", "conduction_offset_eV": "The film's conduction edge less the substrate's.", "work_of_separation_J_per_m2": "The energy to part the interface into two relaxed slabs, with the film still strained.", "shortest_distance_across_A": "The shortest distance between an atom of the substrate and one of the film.", "interface_dipole_eV": "How far joining raises the film's levels against the substrate's, from where a common vacuum level puts them."}, "search": ["the learned potential PET-MAD, with D3's dispersion, relaxed 32 placings, and has a work of separation of 2.11 J/m² for this one", "ScAuSn ends, before relaxing and in one cell of its face, in ScAuSn, ScAuSn at 2.3 Å", "ZrO₂ ends, before relaxing and in one cell of its face, in ZrO₂, ZrO₂ at 1.8 Å"], "other_endings": [], "bonding": "shortest distance across 2.09 Å (O–Sc, the film's atom first); contacts within 1.17 times their covalent radii and 0.7 Å of both atoms' shortest: O–Sc 8.5 per nm² at 2.09–2.23 Å, Zr–Au 1.7 per nm² at 2.76 Å, Zr–Sn 3.4 per nm² at 2.96–3.27 Å", "structure": {"cell_A": [[0.0, 6.45, 0.0], [-9.121, 0.0, 0.0], [0.0, 0.0, 56.0]], "symbols": "Sc Au Sn Sc Au Sn Sc Au Sn Sc Au Sn Sc Au Sn Sc Au Sn Sc Au Sn Sc Au Sn Sc Au Sn Sc Au Sn Sc Au Sn Sc Au Sn Sc Au Sn Sc Au Sn Sc Au Sn Sc Au Sn Sc Au Sn Sc Au Sn Sc Au Sn Sc Au Sn Zr O O Zr O O Zr O O Zr O O Zr O O Zr O O Zr O O Zr O O Zr O O Zr O O Zr O O Zr O O Zr O O Zr O O Zr O O Zr O O Zr O O Zr O O Zr O O Zr O O Zr O O Zr O O Zr O O Zr O O Zr O O Zr O O Zr O O Zr O O Zr O O Zr O O Zr O O Zr O O Zr O O", "substrate_atoms": 60, "positions_from_the_learned_potential_A": [[-2.28, 3.28, 7.83], [-4.56, 4.96, 7.78], [-2.29, 0.13, 7.5], [-4.56, 0.0, 10.0], [-2.28, 1.58, 10.02], [-4.56, 3.2, 10.01], [-2.28, 3.22, 12.3], [-4.56, 4.84, 12.3], [-2.28, 0.0, 12.3], [-0.0, 0.0, 14.58], [-2.28, 1.61, 14.58], [-4.56, 3.22, 14.58], [-2.28, 3.22, 16.86], [-0.0, 4.84, 16.86], [-2.28, 0.0, 16.86], [-4.56, 0.0, 19.14], [-2.28, 1.61, 19.14], [-0.0, 3.22, 19.14], [-2.28, 3.22, 21.42], [-4.56, 4.84, 21.42], [-2.28, 0.0, 21.42], [-4.56, 0.0, 23.7], [-2.28, 1.61, 23.7], [-4.56, 3.22, 23.7], [-2.28, 3.3, 25.9], [-4.57, 4.83, 26.02], [-2.28, 6.44, 25.92], [-4.44, 6.35, 28.41], [-2.26, 1.83, 28.02], [-4.57, 3.2, 28.47], [-6.84, 3.28, 7.83], [-0.0, 4.96, 7.78], [-6.85, 0.13, 7.5], [-9.12, 0.0, 10.0], [-6.84, 1.58, 10.02], [-0.0, 3.2, 10.01], [-6.84, 3.22, 12.3], [0.0, 4.84, 12.3], [-6.84, 0.0, 12.3], [-4.56, 0.0, 14.58], [-6.84, 1.61, 14.58], [0.0, 3.22, 14.58], [-6.84, 3.22, 16.86], [-4.56, 4.84, 16.86], [-6.84, 0.0, 16.86], [0.0, 0.0, 19.14], [-6.84, 1.61, 19.14], [-4.56, 3.22, 19.14], [-6.84, 3.22, 21.42], [0.0, 4.84, 21.42], [-6.84, 0.0, 21.42], [0.0, 0.0, 23.7], [-6.84, 1.61, 23.7], [0.0, 3.22, 23.7], [-6.83, 3.26, 25.93], [-0.02, 4.89, 26.04], [-6.87, 6.4, 25.98], [-0.49, 6.08, 29.04], [-6.66, 1.54, 28.11], [-8.94, 3.07, 28.09], [-6.53, 0.39, 48.19], [-8.68, 0.57, 48.5], [-7.24, 2.56, 48.47], [-0.4, 5.81, 46.97], [-7.33, 5.7, 46.71], [-5.76, 1.44, 46.68], [-6.32, 0.72, 44.78], [-8.33, 1.07, 44.76], [-6.8, 3.18, 44.94], [-0.15, 6.17, 43.14], [-7.18, 5.91, 43.13], [-5.65, 1.62, 43.14], [-6.26, 0.75, 41.37], [-8.35, 1.02, 41.37], [-6.84, 3.15, 41.37], [-0.15, 6.17, 39.61], [-7.18, 5.91, 39.61], [-5.65, 1.62, 39.61], [-6.26, 0.75, 37.85], [-8.35, 1.02, 37.85], [-6.84, 3.15, 37.85], [-0.15, 6.17, 36.09], [-7.18, 5.91, 36.09], [-5.65, 1.62, 36.09], [-6.17, 0.75, 34.35], [-8.26, 0.93, 34.31], [-6.81, 3.06, 34.28], [-0.16, 6.05, 32.48], [-7.14, 5.89, 32.32], [-5.35, 1.52, 32.48], [-6.5, 0.9, 30.84], [-8.67, 0.77, 30.64], [-7.15, 2.9, 31.15], [-0.45, 2.54, 48.19], [-2.59, 2.72, 48.5], [-1.16, 4.71, 48.47], [-3.44, 1.51, 46.97], [-1.25, 1.4, 46.71], [-8.8, 3.59, 46.68], [-0.24, 2.87, 44.78], [-2.25, 3.22, 44.76], [-0.72, 5.33, 44.94], [-3.2, 1.87, 43.14], [-1.1, 1.61, 43.13], [-8.69, 3.77, 43.14], [-0.18, 2.9, 41.37], [-2.27, 3.17, 41.37], [-0.76, 5.3, 41.37], [-3.2, 1.87, 39.61], [-1.1, 1.61, 39.61], [-8.69, 3.77, 39.61], [-0.18, 2.9, 37.85], [-2.27, 3.17, 37.85], [-0.76, 5.3, 37.85], [-3.2, 1.87, 36.09], [-1.1, 1.61, 36.09], [-8.69, 3.77, 36.09], [-0.14, 2.74, 34.4], [-2.32, 3.15, 34.21], [-1.0, 5.54, 34.28], [-3.17, 1.91, 32.64], [-0.98, 1.57, 32.68], [-8.82, 3.91, 32.79], [-0.22, 2.85, 31.03], [-2.35, 2.88, 31.0], [-0.84, 4.97, 30.82], [-3.49, 4.69, 48.19], [-5.63, 4.87, 48.5], [-4.2, 0.41, 48.47], [-6.49, 3.66, 46.97], [-4.29, 3.55, 46.71], [-2.72, 5.74, 46.68], [-3.28, 5.02, 44.78], [-5.29, 5.37, 44.76], [-3.76, 1.03, 44.94], [-6.24, 4.02, 43.14], [-4.14, 3.76, 43.13], [-2.61, 5.92, 43.14], [-3.22, 5.05, 41.37], [-5.31, 5.32, 41.37], [-3.8, 1.0, 41.37], [-6.24, 4.02, 39.61], [-4.14, 3.76, 39.61], [-2.61, 5.92, 39.61], [-3.22, 5.05, 37.85], [-5.31, 5.32, 37.85], [-3.8, 1.0, 37.85], [-6.24, 4.02, 36.09], [-4.14, 3.76, 36.09], [-2.61, 5.92, 36.09], [-3.19, 5.16, 34.3], [-5.36, 5.3, 34.31], [-3.79, 0.93, 34.39], [-6.26, 3.99, 32.59], [-4.21, 3.88, 32.45], [-2.77, 6.14, 32.38], [-3.1, 4.84, 30.79], [-4.94, 6.02, 30.41], [-2.51, 6.05, 29.23]], "relaxed_positions_A": [[-2.28, 3.28, 7.83], [-4.56, 4.96, 7.78], [-2.29, 0.13, 7.5], [-4.56, 0.0, 10.0], [-2.28, 1.58, 10.02], [-4.56, 3.2, 10.01], [-2.28, 3.22, 12.3], [-4.56, 4.84, 12.3], [-2.28, 0.0, 12.3], [0.0, 0.0, 14.58], [-2.28, 1.61, 14.58], [-4.56, 3.22, 14.58], [-2.28, 3.22, 16.86], [0.0, 4.84, 16.86], [-2.28, 0.0, 16.86], [-4.56, 0.0, 19.14], [-2.28, 1.61, 19.14], [0.0, 3.22, 19.14], [-2.28, 3.22, 21.42], [-4.56, 4.84, 21.42], [-2.28, 0.0, 21.42], [-4.56, 0.0, 23.7], [-2.28, 1.61, 23.7], [-4.56, 3.22, 23.7], [-2.3, 3.28, 25.94], [-4.57, 4.85, 25.98], [-2.26, 6.44, 25.94], [-4.48, 6.34, 28.44], [-2.25, 1.78, 28.05], [-4.59, 3.18, 28.33], [-6.84, 3.28, 7.83], [-0.0, 4.96, 7.78], [-6.85, 0.13, 7.5], [-9.12, 0.0, 10.0], [-6.84, 1.58, 10.02], [-0.0, 3.2, 10.01], [-6.84, 3.22, 12.3], [0.0, 4.84, 12.3], [-6.84, 0.0, 12.3], [-4.56, 0.0, 14.58], [-6.84, 1.61, 14.58], [0.0, 3.22, 14.58], [-6.84, 3.22, 16.86], [-4.56, 4.84, 16.86], [-6.84, 0.0, 16.86], [0.0, 0.0, 19.14], [-6.84, 1.61, 19.14], [-4.56, 3.22, 19.14], [-6.84, 3.22, 21.42], [0.0, 4.84, 21.42], [-6.84, 0.0, 21.42], [0.0, 0.0, 23.7], [-6.84, 1.61, 23.7], [0.0, 3.22, 23.7], [-6.81, 3.23, 25.97], [-0.01, 4.87, 26.0], [-6.87, 6.4, 25.96], [-0.45, 6.1, 28.98], [-6.75, 1.45, 28.18], [-8.97, 3.07, 28.08], [-6.54, 0.35, 48.2], [-8.68, 0.53, 48.52], [-7.25, 2.51, 48.49], [-0.41, 5.77, 46.98], [-7.34, 5.66, 46.72], [-5.77, 1.4, 46.69], [-6.33, 0.68, 44.8], [-8.34, 1.03, 44.78], [-6.81, 3.13, 44.96], [-0.16, 6.13, 43.15], [-7.19, 5.86, 43.15], [-5.66, 1.58, 43.15], [-6.27, 0.71, 41.39], [-8.36, 0.98, 41.39], [-6.85, 3.11, 41.39], [-0.16, 6.13, 39.63], [-7.19, 5.86, 39.63], [-5.66, 1.58, 39.63], [-6.27, 0.71, 37.87], [-8.36, 0.98, 37.86], [-6.85, 3.11, 37.86], [-0.16, 6.13, 36.1], [-7.19, 5.86, 36.1], [-5.66, 1.58, 36.1], [-6.18, 0.72, 34.32], [-8.25, 0.93, 34.38], [-6.8, 3.06, 34.3], [-0.21, 6.01, 32.46], [-7.14, 5.86, 32.39], [-5.34, 1.52, 32.53], [-6.53, 0.87, 30.86], [-8.69, 0.75, 30.72], [-7.15, 2.87, 31.18], [-0.46, 2.5, 48.2], [-2.6, 2.68, 48.52], [-1.17, 4.66, 48.49], [-3.45, 1.47, 46.98], [-1.26, 1.36, 46.72], [-8.81, 3.55, 46.69], [-0.24, 2.83, 44.8], [-2.26, 3.18, 44.78], [-0.73, 5.28, 44.96], [-3.2, 1.83, 43.15], [-1.11, 1.56, 43.15], [-8.7, 3.73, 43.15], [-0.19, 2.86, 41.39], [-2.28, 3.13, 41.39], [-0.77, 5.26, 41.39], [-3.2, 1.83, 39.63], [-1.11, 1.56, 39.63], [-8.7, 3.73, 39.63], [-0.19, 2.86, 37.87], [-2.28, 3.13, 37.86], [-0.77, 5.26, 37.86], [-3.2, 1.83, 36.1], [-1.11, 1.56, 36.1], [-8.7, 3.73, 36.1], [-0.16, 2.72, 34.38], [-2.32, 3.13, 34.26], [-0.97, 5.49, 34.33], [-3.15, 1.91, 32.66], [-0.98, 1.55, 32.72], [-8.84, 3.88, 32.79], [-0.22, 2.84, 31.01], [-2.34, 2.87, 31.04], [-0.8, 4.94, 30.79], [-3.5, 4.65, 48.2], [-5.64, 4.83, 48.52], [-4.21, 0.36, 48.49], [-6.49, 3.62, 46.98], [-4.3, 3.51, 46.72], [-2.73, 5.7, 46.69], [-3.28, 4.98, 44.8], [-5.3, 5.33, 44.78], [-3.77, 0.98, 44.96], [-6.24, 3.98, 43.15], [-4.15, 3.71, 43.15], [-2.62, 5.88, 43.15], [-3.23, 5.01, 41.39], [-5.32, 5.28, 41.39], [-3.81, 0.96, 41.39], [-6.24, 3.98, 39.63], [-4.15, 3.71, 39.63], [-2.62, 5.88, 39.63], [-3.23, 5.01, 37.87], [-5.32, 5.28, 37.86], [-3.81, 0.96, 37.86], [-6.24, 3.98, 36.1], [-4.15, 3.71, 36.1], [-2.62, 5.88, 36.1], [-3.18, 5.14, 34.27], [-5.35, 5.29, 34.36], [-3.76, 0.9, 34.41], [-6.24, 3.97, 32.6], [-4.18, 3.87, 32.53], [-2.68, 6.08, 32.4], [-3.1, 4.82, 30.73], [-4.91, 6.01, 30.49], [-2.52, 6.02, 29.24]], "largest_force_eV_per_A": 0.068}, "notes_on_the_results": {"warnings": ["The joined cell has next to no gap in r²SCAN, so the offsets depend on how the states there are filled.", "The joined cell has rearranged, moving an atom of O in ZrO₂ by 2.5 Å, and another search could end elsewhere."]}, "run_times": ["structure search with the learned potential PET-MAD and D3 (159 atoms): 357 s on 16 vCPUs (Intel Xeon).", "r²SCAN+rVV10 potentials and edges of a bulk crystal in our DFT code, 2 runs (3 to 6 atoms): 4 s each on 16 vCPUs (AMD EPYC).", "HSE06 band edges of a bulk crystal in our DFT code, 2 runs (3 to 6 atoms): 6 to 10 s each on 16 vCPUs (AMD EPYC).", "r²SCAN+rVV10 relaxation of a slab in our DFT code, 3 runs (60 to 159 atoms): 108 to 602 s each on 16 vCPUs (AMD EPYC, Intel Xeon).", "r²SCAN+rVV10 single point of a slab in our DFT code, 3 runs (60 to 159 atoms): 24 to 194 s each on 16 vCPUs (AMD EPYC)."]}